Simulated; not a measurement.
{"formula": "Ge(SO4)2", "space_group": "R3", "property": "elastic stiffness", "method": {"name": "r²SCAN, from the stresses under strains of about 1% with the atoms relaxed, at 0 K", "program": "dft", "known_error": "In our tests of r²SCAN on semiconductors and insulators without moments, the bulk modulus was typically 6% from the measured one (167 crystals), and the shear modulus 4%, mostly too high (57)."}, "notes": ["The constants are the independent ones, in Voigt's notation, with x along a and y in the plane of a and b.", "The first three moduli are a polycrystal's, as Hill's means of Reuss's and Voigt's bounds, and they give the sound speeds and the Debye temperature. The hydrostatic bulk modulus is a single crystal's, in the limit of zero pressure. The minimum conductivity is Cahill's estimate of what vibrations alone would carry in the same solid fully disordered, at high temperature, and isn't the crystal's.", "An elastically stable crystal can still have unstable vibrations.", "The remaining notes are on the crystal's structure and ground state.", "The gap in r²SCAN is typically 20 to 30% too narrow, by our tests."], "values": {"bulk_modulus_GPa": 66.5, "shear_modulus_GPa": 36.5, "young_modulus_GPa": 92.7, "poisson_ratio": 0.27, "elastically_stable": true, "elastic_constants_GPa": {"C11": 110, "C12": 30.8, "C13": 51.7, "C33": 115, "C44": 40.3, "C14": -6.0, "C15": -1.0}, "density_g_per_cm3": 3.3, "hydrostatic_bulk_modulus_GPa": 66.1, "bulk_modulus_bounds_GPa": [66.1, 67.0], "shear_modulus_bounds_GPa": [35.7, 37.4], "universal_anisotropy_index": 0.24, "bulk_over_shear_modulus": 1.82, "young_moduli_along_x_y_z_GPa": [84.8, 84.8, 76.8], "linear_compressibilities_along_x_y_z_per_TPa": [5.85, 5.85, 3.45], "longitudinal_sound_speed_km_per_s": 5.91, "transverse_sound_speed_km_per_s": 3.33, "mean_sound_speed_km_per_s": 3.7, "debye_temperature_K": 480, "minimum_lattice_thermal_conductivity_W_per_m_K": 1.3}, "measured": ["Measured on Ge(SO4)2 (phase not stated): density 3.92 g/cm³."], "structure": {"cell": {"a": 7.937, "c": 21.949}, "sites": [["Ge", "3a", 0, 0, 0], ["Ge", "3a", 0, 0, 0.2032], ["Ge", "3a", 0, 0, 0.4934], ["S", "9b", 0.0089, 0.2853, 0.1001], ["S", "9b", 0.0434, 0.6689, 0.2652], ["O", "9b", 0.03, 0.1953, 0.4372], ["O", "9b", 0.0438, 0.8257, 0.5406], ["O", "9b", 0.0696, 0.2168, 0.1552], ["O", "9b", 0.0796, 0.5247, 0.4298], ["O", "9b", 0.0885, 0.2293, 0.0456], ["O", "9b", 0.1736, 0.7309, 0.9149], ["O", "9b", 0.1884, 0.7701, 0.3095], ["O", "9b", 0.197, 0.7471, 0.6156]], "relaxed_in": "r²SCAN", "starting_structure": "a guess, made by putting other elements into another crystal's structure, and relaxing or resizing it with learned potentials"}, "ground_state": {"method": "r²SCAN", "program": "dft", "energy_above_hull_meV_per_atom": 24, "magnetic_order": "none"}, "notes_on_the_results": {"notes": ["The remaining notes are on the crystal's structure and ground state.", "The crystal lies 24 meV per atom above another structure of this formula, one from our own calculations in space group P-3, whose strongest bonds, judged by their lengths, form layers."]}, "run_times": {"this_property": ["r²SCAN relaxation in a fixed cell for the elastic constants, 5 runs (33 atoms, 4×4×4 k-mesh): from 19 s (4 steps) to 84 s (7 steps) on 16 vCPUs (AMD EPYC), summing to 5.2 min."]}}